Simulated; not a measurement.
{"property": "structure and energy of a dislocation's core", "host": "InAs", "host_structure": "zinc-blende", "dislocation": "90° Shockley partial", "burgers_vector": "1/6⟨112⟩, 2.49 Å long", "line": "⟨110⟩", "glide_plane": "{111}", "form": "another bonding, which relaxed from the start 'glide set, unreconstructed'", "series": "The 90° Shockley partial by host and by form, and the dislocations of InAs.", "cell": "A periodic cell of 288 atoms, 8.6 Å long along the line, has two straight dislocations of opposite sign, joined by a ribbon of intrinsic stacking fault. Each lies 21 Å from the nearest other, and the cell was strained to cancel its mean stress, except along the line. The two cores are chemically unlike, and can carry opposite charges, which shifts each one's electrostatic potential.", "method": "Plane-wave PAW DFT, at 0 K, with no vibrations or spin–orbit coupling. Every run has a cutoff of 330 eV (the middle of its fade, and below the program's default for many elements), with the DFT code's larger frozen core for As, and Gaussian smearing of 0.01 eV. r²SCAN relaxed the structures, at its own lattice. The values in HSE06 and LAK are single points on those, scaled for LAK to its own volume. Each supercell's energy follows the DFT code's search for lower electronic states, magnetic ones included. Forces are under 0.005 eV/Å on a 1×1×2 k-mesh that is shifted by a quarter step. The final energies and bands are on Γ-centred meshes, of 1×1×6 in r²SCAN and LAK, and 1×1×4 in HSE06.", "search": "Classical potentials, fitted to other crystals of this sort or to this one, relaxed 708 starts from elasticity, some after heating. DFT relaxed 3 of their low or well-known forms. The learned potential PET-MAD then relaxed 320 random leaps from the lowest, and DFT relaxed 2 of its other forms. Only neutral, stoichiometric cells of this period were tried.", "definition": "Energies are for each Å of one dislocation, as the mean of the two. The excess is over the same atoms in the perfect crystal, and depends on this cell. The core's energy is that less the array's anisotropic elastic energy and the fault's, such that a lone dipole of width d along x has 2 E_core + 2 K ln(d/b) + γd. So it depends on the choice of b as the core's radius. The excess volume is the cell's over the crystal's for the same atoms, at the crystal's length along the line. It includes the change that would cancel the relaxation's leftover stress, by linear elasticity. Forms are compared by the core's energy, with r²SCAN's elastic and fault energies in every method.", "known_errors": "This kind of calculation missed its check against measurements. Only 4 of 11 HSE06 level depths were within a factor of 1.5 (median error 61%), and those of partials in CdTe, ZnSe and GaN, which charge each other in these cells, were 680–850% too deep. r²SCAN matched 9 of 11 imaged forms, no better than guessing, missing AlN's edge and GaN's mixed core. Two spacings in CdTe were 1% and 11% too wide. Energies and bond lengths are unchecked. For the lowest forms of 12 partials and Lomer dislocations, a cell with 1.8 times the atoms changed the core's energy by 0.005 eV/Å (2%) on average, and the array's HSE06 gap by 0.05 eV (5%). Split and metallic cores can change several times as much. In 19 random cases, twice as many leaps from another seed found a lower form twice, by up to 0.015 eV/Å (4%), and once missed the first search's, by 0.07 eV/Å (12%). In 58 tests of r²SCAN, PBEsol and RPBE on small cells, these settings gave forces within 0.5% of those at 600 eV with the default cores.", "doubts": ["Some of these results are doubtful; see the notes after them."], "excess_energy_eV_per_ang": {"r²SCAN": 0.479, "HSE06": 0.494, "LAK": 0.509}, "agreement": "They span 0.030 eV/Å, or 6% of their mean size.", "in_r²SCAN": {"core_energy_eV_per_ang": 0.205, "elastic_energy_eV_per_ang": 0.255, "prefactor_K_eV_per_ang": 0.126, "fault_energy_mJ_per_m2": 26, "excess_volume_ang3_per_ang": 0.0, "crystal": {"lattice_ang": {"a": 6.11}, "stiffness_GPa": {"C11": 83, "C12": 45, "C44": 38}}}, "forms": {"energy_over_r²SCAN's_lowest_form_eV_per_ang": {"glide set, with the double-period reconstruction": {"r²SCAN": 0.0, "HSE06": 0.0, "LAK": 0.0}, "glide set, with the single-period reconstruction": {"r²SCAN": 0.025, "HSE06": 0.029, "LAK": 0.024}, "another bonding, which relaxed from the start 'glide set, unreconstructed'": {"r²SCAN": 0.041, "HSE06": 0.047, "LAK": 0.041}}, "agreement": "No method puts another form more than 0.005 eV/Å below r²SCAN's lowest."}, "Kohn_Sham_levels": {"about": "In eV above the perfect crystal's valence edge, as the potential at the atoms farthest from the cores places it, and at the mesh's k-points. They include the shifts from the array's strain and its fault. Where has_gap is false, bands overlap or are partly filled. bands has up to four filled and four empty ones that reach into the gap (in a magnetic cell each is one spin's), each as its lowest and highest level, its filling, and at its end nearest mid-gap its shares within 2.3 bonds of the As core and the In core (where an even spread gives 0.12).", "r²SCAN": {"crystal's_gap": 0.08, "highest_filled_level": 0.3, "lowest_empty_level": 0.39, "has_gap": false}, "HSE06": {"crystal's_gap": 0.36, "highest_filled_level": 0.38, "lowest_empty_level": 0.41, "has_gap": false, "bands": [[0.1, 0.41, 0.75, 0.92, 0.0], [0.38, 1.38, 0.25, 0.15, 0.14]]}, "LAK": {"crystal's_gap": 0.26, "highest_filled_level": 0.42, "lowest_empty_level": 0.49, "has_gap": false}}, "structure_in_r²SCAN": {"about": "z is along the line, and y normal to {111}. The atoms nearest to a core are given as element, x, y and z in Å from its middle, and Löwdin charge in e (less the cell's mean). Atoms count as bonded within 1.2 times the crystal's bond, and like ones that share no unlike neighbour within 1.22 times their covalent radii's sum and 1.4 bonds (1.5 if both lack a neighbour). A core is named after the element of most of its oddly bonded atoms.", "cell_ang": [[21.1, -21.23, 0.09], [23.67, 21.23, 0.17], [0.0, 0.0, 8.64]], "As core": {"period_ang": 8.64, "in_8.64_ang_of_line": {"rings_of_3_4_5_or_7_atoms": {"5": 1, "7": 5}, "atoms_without_their_four_usual_neighbours": {"As bonded to 1 As and 3 In": 2, "As bonded to 3 In": 2}}, "shortest_and_longest_bonds_ang": {"In–As": [2.58, 2.84], "As–As": [2.62, 2.62]}, "least_and_greatest_bond_angle_deg": [97, 135], "least_and_greatest_Voronoi_volume_percent_over_the_crystal's": [-6.0, 4.9], "electron's_potential_energy_around_it_over_the_far_atoms'_eV": 0.09, "atoms": ["As -0.87 -0.30 5.95 -0.12", "As -0.90 -0.26 2.01 -0.28", "As 1.47 -0.29 4.77 -0.13", "As 1.52 -0.21 0.07 -0.29", "In -1.78 0.66 8.39 0.28", "In -2.30 0.68 3.96 0.22", "In 2.46 0.64 2.33 0.28", "In 2.92 0.69 6.75 0.22", "In -1.54 -2.77 1.99 0.26", "In -1.43 -2.89 6.28 0.25", "In 2.05 -2.76 0.01 0.26", "In 1.97 -2.87 4.38 0.26", "As -1.62 3.34 8.49 -0.27", "As -1.70 3.31 4.20 -0.27", "As -0.36 -3.78 8.51 -0.28", "As -0.41 -3.88 4.12 -0.28", "As 2.26 3.32 2.18 -0.27", "As 2.33 3.32 6.47 -0.27", "In 0.91 4.11 4.32 0.29", "In 0.97 4.13 8.61 0.29", "As -4.52 -0.11 8.42 -0.27", "As -4.82 -0.11 4.18 -0.27", "As 3.21 -3.69 2.19 -0.26", "As 3.24 -3.75 6.51 -0.27"]}, "In core": {"period_ang": 8.64, "in_8.64_ang_of_line": {"rings_of_3_4_5_or_7_atoms": {"5": 1, "7": 5}, "atoms_without_their_four_usual_neighbours": {"In bonded to 3 As": 2, "In bonded to 3 As and 1 In": 2}}, "shortest_and_longest_bonds_ang": {"In–As": [2.59, 2.8], "In–In": [2.82, 2.82]}, "least_and_greatest_bond_angle_deg": [89, 135], "least_and_greatest_Voronoi_volume_percent_over_the_crystal's": [-4.9, 14.0], "electron's_potential_energy_around_it_over_the_far_atoms'_eV": -0.13, "atoms": ["In 0.99 0.36 7.00 0.12", "In -1.53 0.37 8.24 0.13", "In 1.58 0.36 2.36 0.34", "As 2.01 -0.70 4.69 -0.25", "In -2.13 0.37 4.21 0.34", "As 2.43 -0.83 0.22 -0.27", "As -2.56 -0.70 1.89 -0.26", "As -2.96 -0.82 6.36 -0.28", "As 1.46 2.94 2.21 -0.27", "As 1.57 2.90 6.59 -0.28", "As -2.12 2.91 0.02 -0.28", "As -2.09 2.95 4.35 -0.28", "In 1.71 -3.37 4.44 0.27", "In 0.39 3.80 4.44 0.27", "In 1.77 -3.43 0.13 0.28", "In 0.29 3.89 0.01 0.27", "In -2.25 -3.36 2.17 0.27", "In -2.30 -3.43 6.47 0.28", "As -0.86 -4.14 0.01 -0.27", "As -0.88 -4.17 4.34 -0.27", "In 4.67 0.14 4.55 0.27", "In 4.93 0.12 0.18 0.26"]}}, "notes_on_the_results": {"doubts": ["In r²SCAN this cell has little or no gap, so its energy and structure may depend on the few k-points along the line, and a hybrid's gap or moments there can be false."]}, "run_times": ["r²SCAN relaxations of a clean dipole's atoms and cell, in the DFT code, 2 runs (288 atoms): 68 to 86 s each on one H100.", "r²SCAN single point of a clean dipole, with a search for lower electronic states, in the DFT code (288 atoms): 68 s on one H200.", "HSE06 single point of a clean dipole, with a search for lower electronic states, in the DFT code (288 atoms): 192 s on one H200.", "LAK single point of a clean dipole, with a search for lower electronic states, in the DFT code (288 atoms): 60 s on one H200.", "r²SCAN relaxations of the stacking fault alone, in the DFT code (12 atoms): 108 s on 8 vCPUs (AMD EPYC).", "a search for other forms of the cores, with the learned potential PET-MAD, 2 runs (288 atoms): 327 to 406 s each on 16 vCPUs (Intel Xeon).", "r²SCAN single point of the perfect supercell, with a search for lower electronic states, in the DFT code (288 atoms): 27 s on one H200.", "HSE06 single point of the perfect supercell, with a search for lower electronic states, in the DFT code (288 atoms): 36 s on one H200.", "LAK single point of the perfect supercell, with a search for lower electronic states, in the DFT code (288 atoms): 32 s on one H100.", "r²SCAN relaxations of a clean dipole's atoms and cell, in the DFT code (288 atoms): 62 s on one H200."]}